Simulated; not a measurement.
{"series": "Adsorption of compounds of Ga on hydroxylated anatase TiO₂(001), with 4.7 terminal OH per nm²", "what_changes": "the ligands", "about": "These values are gathered from the members' own records, and the series may have further members that aren't given here. A pair of members is compared in the methods that have both. The methods disagree on it if two put it in opposite orders, each by more than any stated margin, and it's otherwise too close to tell if one is within that margin. Signs are counted likewise. A percentage is null where the mean size is within the margin. Agreement between methods doesn't show that they're right.", "quantities": [{"quantity": "adsorption energy, in eV", "methods_and_checks": ["Plane-wave PAW DFT, with one adsorbate in a periodic slab's cell. A learned potential proposed the poses, r²SCAN+rVV10 relaxed the best, and the other functionals took its lowest structure, which they relaxed again on metals and left as it was elsewhere, so another form may be lower in them. Each value is for the lowest structure found in which the adsorbate stays whole, counted from the clean slab and the free adsorbate, and is negative for binding. A member that reacted in every start, or in effect in its lowest structure, is missing. Reactions weren't searched for and no barrier was calculated, so a member with no remark on a lower product may be only metastable too. Members can also differ in their cell, as each one's coverage shows, and unlike surfaces in their slab's thickness and in how fully they're ended."], "members": [{"member": "GaCl3", "note": "0.8 per nm²; Ga bonded to the surface's O at 1.91 Å, hydrogen-bonded; counted from the monomer, though its vapour can be largely dimers; its class is unchecked against measurements", "r²SCAN+rVV10": -1.75, "rev-vdW-DF2": -1.5, "RPBE-D3": -1.47, "HSE06-D3": -1.89, "ωB97M-V": -1.72}, {"member": "GaMe3", "note": "0.8 per nm²; Ga bonded to the surface's O at 2.13 Å; its class is unchecked against measurements", "r²SCAN+rVV10": -0.94, "rev-vdW-DF2": -0.73, "RPBE-D3": -0.77, "HSE06-D3": -1.01, "ωB97M-V": -0.91}, {"member": "GaEt3", "note": "0.8 per nm²; Ga bonded to the surface's O at 2.17 Å; its class is unchecked against measurements", "r²SCAN+rVV10": -1.04, "rev-vdW-DF2": -0.8, "RPBE-D3": -0.92, "HSE06-D3": -1.15, "ωB97M-V": -1.06}], "agreement": {"margin": 0.05, "all methods": {"on_each_member's_sign": {"agree": 3, "disagree": 0}, "on_each_pair's_order": {"agree": 3, "disagree": 0}}, "rev-vdW-DF2 against r²SCAN+rVV10": {"on_each_member's_sign": {"agree": 3, "disagree": 0}, "on_each_pair's_order": {"agree": 3, "disagree": 0}, "mean_difference": 0.233, "mean_absolute_difference_as_percent_of_the_mean_size": 18.8, "mean_absolute_difference_in_changes_between_members_as_percent_of_their_mean_size": 4.9}, "RPBE-D3 against r²SCAN+rVV10": {"on_each_member's_sign": {"agree": 3, "disagree": 0}, "on_each_pair's_order": {"agree": 3, "disagree": 0}, "mean_difference": 0.19, "mean_absolute_difference_as_percent_of_the_mean_size": 15.3, "mean_absolute_difference_in_changes_between_members_as_percent_of_their_mean_size": 19.8}, "HSE06-D3 against r²SCAN+rVV10": {"on_each_member's_sign": {"agree": 3, "disagree": 0}, "on_each_pair's_order": {"agree": 3, "disagree": 0}, "mean_difference": -0.107, "mean_absolute_difference_as_percent_of_the_mean_size": 8.6, "mean_absolute_difference_in_changes_between_members_as_percent_of_their_mean_size": 8.6}, "ωB97M-V against r²SCAN+rVV10": {"on_each_member's_sign": {"agree": 3, "disagree": 0}, "on_each_pair's_order": {"agree": 3, "disagree": 0}, "mean_difference": 0.0133, "mean_absolute_difference_as_percent_of_the_mean_size": 2.1, "mean_absolute_difference_in_changes_between_members_as_percent_of_their_mean_size": 6.2}}}]}